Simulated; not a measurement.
{"series": "Selective deposition: each precursor on a layer of IMe [1,3-dimethylimidazol-2-ylidene] on bare TiN(100)", "what_changes": "the precursor", "about": "These values are gathered from the members' own records, and the series may have further members that aren't given here. A pair of members is compared in the methods that have both. The methods disagree on it if two put it in opposite orders, each by more than any stated margin, and it's otherwise too close to tell if one is within that margin. Signs are counted likewise. A percentage is null where the mean size is within the margin. Agreement between methods doesn't show that they're right.", "quantities": [{"quantity": "the whole precursor's adsorption energy on the full layer, in eV", "methods_and_checks": ["Plane-wave PAW DFT on slabs in the DFT code. Learned potentials proposed the structures, r²SCAN+rVV10 converged them, and any other method is a single point on those. Energies have no zero-point terms. Each member has the fastest of its searched reactions, by transition-state theory at 250 °C and 10 Pa, so the sort can change along the series. A product can fall back until its by-product leaves, or until a further step uses it up, which is assumed to take a second. An H atom that splits off an arriving molecule on a metal is assumed not to return. The layer is one packing in a small periodic cell, on an ideal slab, and a missing molecule repeats in every cell. A real layer has a range of gaps, and boundaries and dirt, and can spread aside to make room. A co-reactant can also change it, as by hydrolysing a silane's remaining ligands. So these numbers don't say whether a real film grows. No barrier in a layer has been checked against a measurement. Forty cases on layers were searched again, from another seed and with twice the effort. In r²SCAN+rVV10, 76 bound states moved by 0.06 eV on average (5% of the binding), and three were lower by 0.2 to 0.9 eV. 126 reactions' tops moved by 0.15 eV (13% of their mean distance from the gas's level): 12 were lower by 0.2 to 1.3 eV, and 14 higher by 0.2 to 1.0. So the fastest rate at 250 °C moved over a hundredfold on 17 of 75 faces. Both searches share their potentials and their rules for sites, and can miss the same path. These are calculated steps on ideal slabs, and no forecast of whether or where a film grows, even where the methods agree. A rule that we built on such steps called 22 of 50 published cases of selective deposition rightly (44%), where always saying “no selectivity” gets 25."], "members": [{"member": "Mo(CO)₆ [hexacarbonylmolybdenum]", "note": "It's held by a transfer of charge, with no bond, and so this depends on its coverage.", "r²SCAN+rVV10": -0.85, "rev-vdW-DF2": -0.72, "optB88-vdW": -1.01}, {"member": "MoCl₅ [molybdenum pentachloride]", "r²SCAN+rVV10": -4.88, "rev-vdW-DF2": -3.77, "optB88-vdW": -4.16}, {"member": "MoO₂Cl₂ [dichlorodioxomolybdenum]", "r²SCAN+rVV10": -3.72, "rev-vdW-DF2": -2.96, "optB88-vdW": -3.22}, {"member": "Ru(EtCp)₂ [bis(ethylcyclopentadienyl)ruthenium]", "r²SCAN+rVV10": -0.83, "rev-vdW-DF2": -0.68, "optB88-vdW": -0.98}, {"member": "Ru(tmm)(CO)₃ [tricarbonyl(trimethylenemethane)ruthenium]", "r²SCAN+rVV10": -0.72, "rev-vdW-DF2": -0.59, "optB88-vdW": -0.88}, {"member": "RuO₄ [ruthenium tetroxide]", "note": "No sound bound state of the whole precursor was found."}], "agreement": {"margin": 0.1, "all methods": {"on_each_member's_sign": {"agree": 5, "disagree": 0}, "on_each_pair's_order": {"agree": 8, "disagree": 0, "too_close_to_tell": 2}}, "rev-vdW-DF2 against r²SCAN+rVV10": {"on_each_member's_sign": {"agree": 5, "disagree": 0}, "on_each_pair's_order": {"agree": 8, "disagree": 0, "too_close_to_tell": 2}, "mean_difference": 0.456, "mean_absolute_difference_as_percent_of_the_mean_size": 20.7, "mean_absolute_difference_in_changes_between_members_as_percent_of_their_mean_size": 23.1}, "optB88-vdW against r²SCAN+rVV10": {"on_each_member's_sign": {"agree": 5, "disagree": 0}, "on_each_pair's_order": {"agree": 8, "disagree": 0, "too_close_to_tell": 2}, "mean_difference": 0.15, "mean_absolute_difference_as_percent_of_the_mean_size": 15.4, "mean_absolute_difference_in_changes_between_members_as_percent_of_their_mean_size": 21.6}}}, {"quantity": "the energy of the fastest reaction's top on the full layer, from the reactants, in eV", "methods_and_checks": ["Plane-wave PAW DFT on slabs in the DFT code. Learned potentials proposed the structures, r²SCAN+rVV10 converged them, and any other method is a single point on those. Energies have no zero-point terms. Each member has the fastest of its searched reactions, by transition-state theory at 250 °C and 10 Pa, so the sort can change along the series. A product can fall back until its by-product leaves, or until a further step uses it up, which is assumed to take a second. An H atom that splits off an arriving molecule on a metal is assumed not to return. The layer is one packing in a small periodic cell, on an ideal slab, and a missing molecule repeats in every cell. A real layer has a range of gaps, and boundaries and dirt, and can spread aside to make room. A co-reactant can also change it, as by hydrolysing a silane's remaining ligands. So these numbers don't say whether a real film grows. No barrier in a layer has been checked against a measurement. Forty cases on layers were searched again, from another seed and with twice the effort. In r²SCAN+rVV10, 76 bound states moved by 0.06 eV on average (5% of the binding), and three were lower by 0.2 to 0.9 eV. 126 reactions' tops moved by 0.15 eV (13% of their mean distance from the gas's level): 12 were lower by 0.2 to 1.3 eV, and 14 higher by 0.2 to 1.0. So the fastest rate at 250 °C moved over a hundredfold on 17 of 75 faces. Both searches share their potentials and their rules for sites, and can miss the same path. These are calculated steps on ideal slabs, and no forecast of whether or where a film grows, even where the methods agree. A rule that we built on such steps called 22 of 50 published cases of selective deposition rightly (44%), where always saying “no selectivity” gets 25."], "members": [{"member": "Mo(CO)₆ [hexacarbonylmolybdenum]", "note": "Mo(CO)₆ → Mo(CO)₅* + CO*. Its product has a MoC₅O₅ with no bond to the face or the layer. Whether that would stay wasn't calculated. The single point of the reaction's top lies 0.05 eV below the run that made its structure, so the two are probably in different electronic states.", "r²SCAN+rVV10": -0.34, "rev-vdW-DF2": -0.01, "optB88-vdW": -0.4}, {"member": "MoCl₅ [molybdenum pentachloride]", "note": "No further reaction was searched, since in the learned potential the precursor reacts freely with the face itself. The products of scission of its Mo–Cl bond didn't keep their bonds as DFT relaxed them."}, {"member": "MoO₂Cl₂ [dichlorodioxomolybdenum]", "note": "No attack on the inhibitor was searched, since none of the usual sorts suits it and this precursor. The products of scission of its Mo–Cl bond didn't keep their bonds as DFT relaxed them."}, {"member": "Ru(EtCp)₂ [bis(ethylcyclopentadienyl)ruthenium]", "note": "Ru(EtCp)₂ → C₁₄H₁₇Ru* + H*, by C–H scission, with the H going to an inhibitor's C. ", "r²SCAN+rVV10": 1.26, "rev-vdW-DF2": 1.4, "optB88-vdW": 1.16}, {"member": "Ru(tmm)(CO)₃ [tricarbonyl(trimethylenemethane)ruthenium]", "note": "Ru(tmm)(CO)₃ → Ru(tmm)(CO)₂* + CO*. Its product has a RuC₆H₆O₂ with no bond to the face or the layer. Whether that would stay wasn't calculated.", "r²SCAN+rVV10": 0.36, "rev-vdW-DF2": 0.68, "optB88-vdW": 0.26}, {"member": "RuO₄ [ruthenium tetroxide]", "note": "RuO₄ → RuO₃* + O*. Its top is a constrained structure, and no saddle. Somewhere on its path other bonds changed too, or an inhibitor was pushed up.", "r²SCAN+rVV10": -5.73, "rev-vdW-DF2": -4.47, "optB88-vdW": -4.97}], "agreement": {"margin": 0.1, "all methods": {"on_each_member's_sign": {"agree": 3, "disagree": 0, "too_close_to_tell": 1}, "on_each_pair's_order": {"agree": 6, "disagree": 0}}, "rev-vdW-DF2 against r²SCAN+rVV10": {"on_each_member's_sign": {"agree": 3, "disagree": 0, "too_close_to_tell": 1}, "on_each_pair's_order": {"agree": 6, "disagree": 0}, "mean_difference": 0.513, "mean_absolute_difference_as_percent_of_the_mean_size": 26.7, "mean_absolute_difference_in_changes_between_members_as_percent_of_their_mean_size": 15.6}, "optB88-vdW against r²SCAN+rVV10": {"on_each_member's_sign": {"agree": 4, "disagree": 0}, "on_each_pair's_order": {"agree": 6, "disagree": 0}, "mean_difference": 0.125, "mean_absolute_difference_as_percent_of_the_mean_size": 13.3, "mean_absolute_difference_in_changes_between_members_as_percent_of_their_mean_size": 12.1}}}, {"quantity": "the whole precursor's adsorption energy on the layer with one molecule missing, in eV", "methods_and_checks": ["Plane-wave PAW DFT on slabs in the DFT code. Learned potentials proposed the structures, r²SCAN+rVV10 converged them, and any other method is a single point on those. Energies have no zero-point terms. Each member has the fastest of its searched reactions, by transition-state theory at 250 °C and 10 Pa, so the sort can change along the series. A product can fall back until its by-product leaves, or until a further step uses it up, which is assumed to take a second. An H atom that splits off an arriving molecule on a metal is assumed not to return. The layer is one packing in a small periodic cell, on an ideal slab, and a missing molecule repeats in every cell. A real layer has a range of gaps, and boundaries and dirt, and can spread aside to make room. A co-reactant can also change it, as by hydrolysing a silane's remaining ligands. So these numbers don't say whether a real film grows. No barrier in a layer has been checked against a measurement. Forty cases on layers were searched again, from another seed and with twice the effort. In r²SCAN+rVV10, 76 bound states moved by 0.06 eV on average (5% of the binding), and three were lower by 0.2 to 0.9 eV. 126 reactions' tops moved by 0.15 eV (13% of their mean distance from the gas's level): 12 were lower by 0.2 to 1.3 eV, and 14 higher by 0.2 to 1.0. So the fastest rate at 250 °C moved over a hundredfold on 17 of 75 faces. Both searches share their potentials and their rules for sites, and can miss the same path. These are calculated steps on ideal slabs, and no forecast of whether or where a film grows, even where the methods agree. A rule that we built on such steps called 22 of 50 published cases of selective deposition rightly (44%), where always saying “no selectivity” gets 25."], "members": [{"member": "Mo(CO)₆ [hexacarbonylmolybdenum]", "r²SCAN+rVV10": -1.08, "rev-vdW-DF2": -0.74, "optB88-vdW": -1.09}, {"member": "MoCl₅ [molybdenum pentachloride]", "r²SCAN+rVV10": -5.93, "rev-vdW-DF2": -5.06, "optB88-vdW": -5.33}, {"member": "MoO₂Cl₂ [dichlorodioxomolybdenum]", "r²SCAN+rVV10": -4.77, "rev-vdW-DF2": -4.06, "optB88-vdW": -4.36}, {"member": "Ru(EtCp)₂ [bis(ethylcyclopentadienyl)ruthenium]", "r²SCAN+rVV10": -0.98, "rev-vdW-DF2": -0.8, "optB88-vdW": -1.16}, {"member": "Ru(tmm)(CO)₃ [tricarbonyl(trimethylenemethane)ruthenium]", "r²SCAN+rVV10": -0.83, "rev-vdW-DF2": -0.55, "optB88-vdW": -0.89}, {"member": "RuO₄ [ruthenium tetroxide]", "r²SCAN+rVV10": -7.4, "rev-vdW-DF2": -6.17, "optB88-vdW": -6.66}], "agreement": {"margin": 0.1, "all methods": {"on_each_member's_sign": {"agree": 6, "disagree": 0}, "on_each_pair's_order": {"agree": 14, "disagree": 0, "too_close_to_tell": 1}}, "rev-vdW-DF2 against r²SCAN+rVV10": {"on_each_member's_sign": {"agree": 6, "disagree": 0}, "on_each_pair's_order": {"agree": 14, "disagree": 0, "too_close_to_tell": 1}, "mean_difference": 0.602, "mean_absolute_difference_as_percent_of_the_mean_size": 17.2, "mean_absolute_difference_in_changes_between_members_as_percent_of_their_mean_size": 14.4}, "optB88-vdW against r²SCAN+rVV10": {"on_each_member's_sign": {"agree": 6, "disagree": 0}, "on_each_pair's_order": {"agree": 14, "disagree": 0, "too_close_to_tell": 1}, "mean_difference": 0.25, "mean_absolute_difference_as_percent_of_the_mean_size": 9.5, "mean_absolute_difference_in_changes_between_members_as_percent_of_their_mean_size": 13.6}}}, {"quantity": "the energy of the fastest reaction's top on the layer with one molecule missing, from the reactants, in eV", "methods_and_checks": ["Plane-wave PAW DFT on slabs in the DFT code. Learned potentials proposed the structures, r²SCAN+rVV10 converged them, and any other method is a single point on those. Energies have no zero-point terms. Each member has the fastest of its searched reactions, by transition-state theory at 250 °C and 10 Pa, so the sort can change along the series. A product can fall back until its by-product leaves, or until a further step uses it up, which is assumed to take a second. An H atom that splits off an arriving molecule on a metal is assumed not to return. The layer is one packing in a small periodic cell, on an ideal slab, and a missing molecule repeats in every cell. A real layer has a range of gaps, and boundaries and dirt, and can spread aside to make room. A co-reactant can also change it, as by hydrolysing a silane's remaining ligands. So these numbers don't say whether a real film grows. No barrier in a layer has been checked against a measurement. Forty cases on layers were searched again, from another seed and with twice the effort. In r²SCAN+rVV10, 76 bound states moved by 0.06 eV on average (5% of the binding), and three were lower by 0.2 to 0.9 eV. 126 reactions' tops moved by 0.15 eV (13% of their mean distance from the gas's level): 12 were lower by 0.2 to 1.3 eV, and 14 higher by 0.2 to 1.0. So the fastest rate at 250 °C moved over a hundredfold on 17 of 75 faces. Both searches share their potentials and their rules for sites, and can miss the same path. These are calculated steps on ideal slabs, and no forecast of whether or where a film grows, even where the methods agree. A rule that we built on such steps called 22 of 50 published cases of selective deposition rightly (44%), where always saying “no selectivity” gets 25."], "members": [{"member": "Mo(CO)₆ [hexacarbonylmolybdenum]", "note": "Mo(CO)₆ → Mo(CO)₅* + CO*. Its top is a constrained structure, and no saddle.", "r²SCAN+rVV10": -0.39, "rev-vdW-DF2": 0.15, "optB88-vdW": -0.23}, {"member": "MoCl₅ [molybdenum pentachloride]", "note": "No further reaction was searched, since in the learned potential the precursor reacts freely with the face itself. The products of scission of its Mo–Cl bond didn't keep their bonds as DFT relaxed them."}, {"member": "MoO₂Cl₂ [dichlorodioxomolybdenum]", "note": "MoO₂Cl₂ → MoO₂Cl* + Cl*.", "r²SCAN+rVV10": -3.84, "rev-vdW-DF2": -3.05, "optB88-vdW": -3.38}, {"member": "Ru(EtCp)₂ [bis(ethylcyclopentadienyl)ruthenium]", "note": "Ru(EtCp)₂ → C₁₄H₁₇Ru* + H*, by C–H scission, with the H going to an inhibitor's C. ", "r²SCAN+rVV10": 0.98, "rev-vdW-DF2": 1.11, "optB88-vdW": 0.87}, {"member": "Ru(tmm)(CO)₃ [tricarbonyl(trimethylenemethane)ruthenium]", "note": "Ru(tmm)(CO)₃ → Ru(tmm)(CO)₂* + CO*.", "r²SCAN+rVV10": 0.65, "rev-vdW-DF2": 0.92, "optB88-vdW": 0.54}, {"member": "RuO₄ [ruthenium tetroxide]", "note": "RuO₄ → RuO₃* + O*. No top was located. Somewhere on its path other bonds changed too, or an inhibitor was pushed up."}], "agreement": {"margin": 0.1, "all methods": {"on_each_member's_sign": {"agree": 3, "disagree": 1}, "on_each_pair's_order": {"agree": 6, "disagree": 0}}, "rev-vdW-DF2 against r²SCAN+rVV10": {"on_each_member's_sign": {"agree": 3, "disagree": 1}, "on_each_pair's_order": {"agree": 6, "disagree": 0}, "mean_difference": 0.433, "mean_absolute_difference_as_percent_of_the_mean_size": 29.5, "mean_absolute_difference_in_changes_between_members_as_percent_of_their_mean_size": 14.5}, "optB88-vdW against r²SCAN+rVV10": {"on_each_member's_sign": {"agree": 4, "disagree": 0}, "on_each_pair's_order": {"agree": 6, "disagree": 0}, "mean_difference": 0.1, "mean_absolute_difference_as_percent_of_the_mean_size": 14.3, "mean_absolute_difference_in_changes_between_members_as_percent_of_their_mean_size": 12.8}}}]}